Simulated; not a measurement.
{"material": "P6₃/mmc Ru(0001) on R-3m MgAl₂Se₄(0001)", "family": "metals on semiconductors and insulators", "design": {"substrate": "MgAl2Se4", "film": "Ru", "fit": 1}, "method": "One abrupt interface between two stoichiometric slabs in vacuum, at 0 K, with the film strained to the substrate. Indices are on the axes of each space group's standard setting. Each crystal was relaxed beforehand in r²SCAN+rVV10 in VASP. The learned potential PET-MAD ranked its faces and endings, and with D3 chose the arrangement, and but for magnetic metals and some other magnets set the film's thinning and inner displacements and each slab's far face, which DFT holds as they are. r²SCAN+rVV10 in our DFT code (PAW, 480 eV, dipole correction) relaxed up to 6 Å on each side of the interface, and the same atoms of each slab alone, for up to three pairs of endings. The values are those of the pair with the highest work of separation less the cost of its two cuts, which is the potential's less what the bare slabs gain in DFT. Band edges are those of the unstrained bulk crystals in HSE06, plus any spin–orbit shift from r²SCAN in VASP, lined up by the atoms' potentials in each slab's middle, and followed to the interface along any field there.", "check_against_measurements": {"summary": "The barriers were compared with published measurements on 249 pairs, whatever face was measured and with a pair's two barriers related by its measured gap, and were 0.45 eV off for electrons and 0.53 for holes (root mean square), with the largest misses on wide gaps. Their differences between two substrates under one metal beat predicting none, though for electrons only narrowly without the gaps of over 5 eV, but those between two metals on one substrate didn't: they were 0.44 eV off against 0.38, though 70% of those measured at 0.2 eV or more had the right sign. The works were compared with those of 62 pairs, mostly from liquid drops on ceramics or glass and then raised by 28% (the median by which the solid metals' calculated surface energies exceed their liquids' measured surface tensions), and were 0.76 J/m² too high on average, most of all on nitrides, SiC and diamond, and their differences were worse than predicting none (1.04 against 0.54 J/m²). The dipole is unchecked. Where two metals' barriers were calculated to differ by 0.65 eV or more, the measured difference was typically a third of that, so a ranking of metals is the calculation's, and may not hold in real contacts. The 25 electron barriers that were calculated at 0.6 eV or less, with 1.5 eV or more for holes, were 0.5 eV too low on average. About a fifth of the library was added after this comparison: most of its magnets, ordered alloys and semimetals, every crystal of over 24 atoms, and those with Pr, Nd or a noble gas. Eleven electron barriers with those metals, seven of them Cr's, were then 0.77 eV off, or 0.43 without Cr on BN, which was 2.2 eV too low. Three more were stopped unfinished.", "properties": {"electron barrier": {"bar": "missed, with an error in a change of substrate of 0.63 eV, against a bar of 0.40 and 1.31 for predicting no change", "least_change_taken_as_resolved": "0.65 eV"}, "hole barrier": {"bar": "missed, with an error in a change of substrate of 0.80 eV, against a bar of 0.40 and 1.71 for predicting no change", "least_change_taken_as_resolved": "0.8 eV"}}, "failed": {"a barrier's change between two metals on one substrate": "an error of 0.44 eV, against a bar of 0.40 and 0.38 for predicting no change", "work of separation": "an error in a change of 1.04 J/m², against a bar of 0.45 and 0.54 for predicting no change"}}, "known_limit": "Against measurements of liquid metals on crystals with a gap, this method's works of separation did worse than predicting no change. They are those of ideal, clean faces, and can be many times the measured ones, above all on diamond, SiC and nitrides. Our DFT code often warns that a k-mesh, which is shifted off Γ, lacks the crystal's symmetry. For 107 bulk crystals with that warning, the HSE06 gaps were within 0.1 eV of VASP's. Its effect on the slabs is untested.", "warnings": ["Nothing tests how far the two crystals would react in time, or whether this interface could be grown. Other faces, endings or oxygen contents can give very different values."], "substrate": {"formula": "MgAl2Se4", "space_group": "R-3m", "lattice_lengths_A": [3.874, 3.874, 38.571], "face": "(0001)", "cells_in_the_ending": 1, "outer_planes_before_relaxing": "Se, Al at 1.1 Å", "on_the_relaxed_bare_face": "each element's outermost atom lies at a depth of 0.0 Å for Se, 1.1 Å for Al and 4.8 Å for Mg", "hse06_gap_eV": 1.96, "r2scan_rvv10_gap_without_spin_orbit_coupling_eV": 1.75, "spin_orbit_coupling_included": true, "bare_ionisation_energy_eV": 5.38, "bare_electron_affinity_eV": 3.42}, "film": {"formula": "Ru", "space_group": "P6_3/mmc", "lattice_lengths_A": [2.699, 2.699, 4.267], "face": "(0001)", "cells_in_the_ending": 1, "outer_planes_before_relaxing": "Ru, Ru at 2.1 Å", "note": "The lattice lengths are the unstrained crystal's, and the bare levels the strained film's.", "bare_work_function_eV": 5.27}, "fit": "9 cells of Ru(0001) on 4 of MgAl₂Se₄(0001), with [1-210] along [1-210], in 52.0 Å² and 110 atoms; the film is strained by −4.3% and −4.3% in the plane and +2.1% along its normal", "values": {"electron_barrier_eV": 0.26, "hole_barrier_eV": 1.7, "work_of_separation_J_per_m2": 0.65, "shortest_distance_across_A": 2.57, "interface_dipole_eV": 1.59}, "standard_errors": {}, "definitions": {"electron_barrier_eV": "The substrate's conduction edge less the Fermi level.", "hole_barrier_eV": "The Fermi level less the substrate's valence edge.", "work_of_separation_J_per_m2": "The energy to part the interface into two relaxed slabs, with the film still strained.", "shortest_distance_across_A": "The shortest distance between an atom of the substrate and one of the film.", "interface_dipole_eV": "How far joining raises the film's levels against the substrate's, from where a common vacuum level puts them."}, "search": ["the learned potential PET-MAD, with D3's dispersion, relaxed 32 placings, and has a work of separation of 0.70 J/m² for this one", "MgAl₂Se₄ ends, before relaxing and in one cell of its face, in Se, Al at 1.1 Å", "Ru ends, before relaxing and in one cell of its face, in Ru, Ru at 2.1 Å"], "other_endings": [], "bonding": "shortest distance across 2.57 Å (Ru–Se, the film's atom first); contacts within 1.17 times their covalent radii and 0.7 Å of both atoms' shortest: Ru–Se 11.5 per nm² at 2.57–3.07 Å", "structure": {"cell_A": [[7.748, 0.0, 0.0], [-3.874, 6.71, 0.0], [0.0, 0.0, 50.4]], "symbols": "Se Al Se Mg Se Al Se Se Al Se Mg Se Al Se Se Al Se Mg Se Al Se Se Al Se Mg Se Al Se Se Al Se Mg Se Al Se Se Al Se Mg Se Al Se Se Al Se Mg Se Al Se Se Al Se Mg Se Al Se Ru Ru Ru Ru Ru Ru Ru Ru Ru Ru Ru Ru Ru Ru Ru Ru Ru Ru Ru Ru Ru Ru Ru Ru Ru Ru Ru Ru Ru Ru Ru Ru Ru Ru Ru Ru Ru Ru Ru Ru Ru Ru Ru Ru Ru Ru Ru Ru Ru Ru Ru Ru Ru Ru", "substrate_atoms": 56, "positions_from_the_learned_potential_A": [[1.94, 1.1, 7.31], [0.0, 2.22, 8.37], [0.0, 2.24, 10.66], [1.94, 1.12, 12.09], [1.94, 3.36, 13.52], [-0.0, 0.0, 15.81], [1.94, 1.12, 16.86], [1.94, 3.36, 20.18], [1.94, 1.12, 21.23], [1.94, 1.12, 23.51], [0.0, 0.0, 24.95], [0.01, 2.24, 26.49], [0.01, 2.24, 28.79], [3.88, 6.64, 29.71], [0.0, 4.46, 7.31], [-1.93, 5.58, 8.37], [-1.94, 5.59, 10.66], [0.0, 4.47, 12.09], [-0.0, 6.71, 13.52], [-1.94, 3.36, 15.81], [0.0, 4.47, 16.86], [-0.0, 6.71, 20.18], [0.0, 4.47, 21.23], [0.0, 4.47, 23.51], [-1.94, 3.36, 24.95], [-1.94, 5.59, 26.33], [-1.96, 5.58, 28.6], [5.76, 3.39, 29.71], [5.81, 1.1, 7.31], [3.88, 2.22, 8.37], [3.88, 2.24, 10.66], [5.81, 1.12, 12.09], [5.81, 3.36, 13.52], [3.87, 0.0, 15.81], [5.81, 1.12, 16.86], [5.81, 3.36, 20.18], [5.81, 1.12, 21.23], [5.81, 1.12, 23.51], [3.87, -0.0, 24.95], [3.88, 2.23, 26.39], [3.86, 2.21, 28.66], [-0.07, 6.67, 29.71], [3.88, 4.46, 7.31], [1.94, 5.58, 8.37], [1.94, 5.59, 10.66], [3.87, 4.47, 12.09], [3.87, 6.71, 13.52], [1.94, 3.36, 15.81], [3.87, 4.47, 16.86], [3.87, 6.71, 20.18], [3.87, 4.47, 21.23], [3.87, 4.47, 23.51], [1.94, 3.36, 24.95], [1.93, 5.6, 26.38], [1.91, 5.59, 28.66], [2.01, 3.4, 29.75], [0.25, 0.89, 43.09], [4.12, 6.11, 40.97], [0.25, 0.89, 38.79], [4.13, 6.1, 36.63], [0.25, 0.88, 34.45], [4.11, 6.13, 32.23], [1.54, 3.13, 43.09], [1.54, 1.64, 40.97], [1.54, 3.13, 38.79], [1.54, 1.63, 36.63], [1.55, 3.13, 34.47], [1.54, 1.64, 32.4], [2.83, 5.37, 43.09], [2.83, 3.87, 40.97], [2.83, 5.36, 38.79], [2.84, 3.88, 36.63], [2.85, 5.36, 34.41], [2.8, 3.86, 32.27], [2.83, 0.89, 43.09], [-1.04, 6.11, 40.97], [2.83, 0.89, 38.79], [-1.05, 6.11, 36.63], [2.83, 0.88, 34.46], [-1.02, 6.12, 32.29], [4.13, 3.13, 43.09], [4.12, 1.64, 40.97], [4.12, 3.13, 38.79], [4.12, 1.64, 36.63], [4.13, 3.14, 34.41], [4.13, 1.63, 32.39], [-2.33, 5.37, 43.09], [5.42, 3.87, 40.97], [-2.33, 5.36, 38.79], [5.41, 3.88, 36.63], [-2.34, 5.36, 34.36], [5.43, 3.85, 32.23], [5.42, 0.89, 43.09], [1.54, 6.11, 40.97], [5.42, 0.89, 38.79], [1.55, 6.1, 36.63], [5.42, 0.89, 34.49], [1.54, 6.12, 32.39], [-1.04, 3.13, 43.09], [6.71, 1.64, 40.97], [-1.04, 3.13, 38.79], [6.71, 1.64, 36.63], [-1.05, 3.14, 34.45], [6.71, 1.64, 32.4], [0.25, 5.37, 43.09], [0.25, 3.87, 40.97], [0.25, 5.36, 38.79], [0.25, 3.87, 36.63], [0.24, 5.37, 34.46], [0.25, 3.87, 32.4]], "relaxed_positions_A": [[1.94, 1.1, 7.31], [0.0, 2.22, 8.37], [0.0, 2.24, 10.66], [1.94, 1.12, 12.09], [1.94, 3.36, 13.52], [0.0, 0.0, 15.81], [1.94, 1.12, 16.86], [1.94, 3.36, 20.18], [1.94, 1.12, 21.23], [1.94, 1.12, 23.51], [0.0, 0.0, 24.95], [0.01, 2.24, 26.48], [0.03, 2.25, 28.79], [3.9, 6.66, 29.72], [0.0, 4.46, 7.31], [-1.93, 5.58, 8.37], [-1.94, 5.59, 10.66], [0.0, 4.47, 12.09], [0.0, 6.71, 13.52], [-1.94, 3.36, 15.81], [0.0, 4.47, 16.86], [0.0, 6.71, 20.18], [0.0, 4.47, 21.23], [0.0, 4.47, 23.51], [-1.94, 3.36, 24.95], [-1.93, 5.59, 26.34], [-1.91, 5.6, 28.62], [5.79, 3.39, 29.72], [5.81, 1.1, 7.31], [3.88, 2.22, 8.37], [3.88, 2.24, 10.66], [5.81, 1.12, 12.09], [5.81, 3.36, 13.52], [3.87, 0.0, 15.81], [5.81, 1.12, 16.86], [5.81, 3.36, 20.18], [5.81, 1.12, 21.23], [5.81, 1.12, 23.51], [3.87, 0.0, 24.95], [3.88, 2.23, 26.37], [3.89, 2.22, 28.66], [-0.0, 6.7, 29.77], [3.88, 4.46, 7.31], [1.94, 5.58, 8.37], [1.94, 5.59, 10.66], [3.87, 4.47, 12.09], [3.87, 6.71, 13.52], [1.94, 3.36, 15.81], [3.87, 4.47, 16.86], [3.87, 6.71, 20.18], [3.87, 4.47, 21.23], [3.87, 4.47, 23.51], [1.94, 3.36, 24.95], [1.93, 5.6, 26.37], [1.94, 5.6, 28.66], [2.01, 3.4, 29.76], [0.24, 0.89, 43.09], [4.11, 6.11, 40.98], [0.24, 0.89, 38.8], [4.11, 6.1, 36.6], [0.24, 0.88, 34.42], [4.1, 6.12, 32.22], [1.53, 3.12, 43.09], [1.53, 1.63, 40.98], [1.53, 3.12, 38.8], [1.53, 1.63, 36.6], [1.53, 3.12, 34.41], [1.52, 1.63, 32.35], [2.82, 5.36, 43.09], [2.82, 3.87, 40.98], [2.82, 5.36, 38.8], [2.82, 3.87, 36.6], [2.82, 5.35, 34.4], [2.79, 3.85, 32.25], [2.82, 0.89, 43.09], [-1.06, 6.11, 40.98], [2.82, 0.89, 38.8], [-1.06, 6.1, 36.61], [2.82, 0.88, 34.45], [-1.04, 6.11, 32.29], [4.11, 3.12, 43.09], [4.11, 1.63, 40.98], [4.11, 3.12, 38.8], [4.11, 1.63, 36.61], [4.11, 3.13, 34.4], [4.11, 1.63, 32.36], [-2.35, 5.36, 43.09], [5.4, 3.87, 40.98], [-2.35, 5.36, 38.8], [5.4, 3.87, 36.6], [-2.35, 5.36, 34.36], [5.42, 3.85, 32.22], [5.4, 0.89, 43.09], [1.53, 6.11, 40.98], [5.4, 0.89, 38.8], [1.53, 6.1, 36.61], [5.4, 0.88, 34.46], [1.53, 6.11, 32.36], [-1.05, 3.12, 43.09], [6.69, 1.63, 40.98], [-1.06, 3.12, 38.8], [6.7, 1.63, 36.61], [-1.06, 3.12, 34.41], [6.7, 1.63, 32.36], [0.24, 5.36, 43.09], [0.23, 3.87, 40.98], [0.24, 5.36, 38.8], [0.24, 3.86, 36.6], [0.23, 5.36, 34.45], [0.23, 3.86, 32.35]], "largest_force_eV_per_A": 0.024}, "run_times": ["structure search with the learned potential PET-MAD and D3 (110 atoms): 184 s on 16 vCPUs (AMD EPYC).", "r²SCAN+rVV10 potentials and edges of a bulk crystal in our DFT code (7 atoms): 10 s on 16 vCPUs (AMD EPYC).", "HSE06 band edges of a bulk crystal in our DFT code (7 atoms): 10 s on 16 vCPUs (AMD EPYC).", "r²SCAN+rVV10 relaxation of a slab in our DFT code, 3 runs (54 to 110 atoms): 229 to 915 s each on 16 vCPUs (Intel Xeon).", "r²SCAN+rVV10 single point of a slab in our DFT code (110 atoms): 279 s on 60 vCPUs (Intel Xeon).", "r²SCAN+rVV10 single point of a slab in our DFT code, 2 runs (54 to 56 atoms): 78 to 129 s each on 16 vCPUs (AMD EPYC, Intel Xeon)."]}